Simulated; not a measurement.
{"series": "Slip in MnP-type PdSi", "what_changes": "the fault or slip", "about": "These values are gathered from the members' own records, and the series may have further members that aren't given here. A pair of members is compared in the methods that have both. The methods disagree on it if two put it in opposite orders, each by more than any stated margin, and it's otherwise too close to tell if one is within that margin. Signs are counted likewise. A percentage is null where the mean size is within the margin. Agreement between methods doesn't show that they're right.", "quantities": [{"quantity": "the highest energy on the straight path, in mJ/m²", "methods_and_checks": ["r²SCAN relaxed a member in the DFT code, with plane waves and PAW, and any other functional is a single point on that structure, scaled to its own volume but for HSE06 and TASK. The energy of slip hasn't been checked against measurements."], "members": [{"member": "slip by [0 0 1] on (0 1 0)", "r2SCAN": 1268.0, "PBEsol": 1360.0, "RPBE": 1127.0, "LDA": 1406.0}, {"member": "slip by [0 1 0] on (0 0 1)", "r2SCAN": 1389.0, "PBEsol": 1443.0, "RPBE": 1205.0, "LDA": 1496.0}, {"member": "slip by [0 1 0] on (1 0 1)", "r2SCAN": 1041.0, "PBEsol": 1133.0, "RPBE": 912.0, "LDA": 1162.0}, {"member": "slip by [1 0 0] on (0 1 0)", "r2SCAN": 1270.0, "PBEsol": 1384.0, "RPBE": 1103.0, "LDA": 1471.0}], "agreement": {"margin": 5.0, "all methods": {"on_each_member's_sign": {"agree": 4, "disagree": 0}, "on_each_pair's_order": {"agree": 5, "disagree": 1}}, "PBEsol against r2SCAN": {"on_each_member's_sign": {"agree": 4, "disagree": 0}, "on_each_pair's_order": {"agree": 5, "disagree": 0, "too_close_to_tell": 1}, "mean_difference": 88.0, "mean_absolute_difference_as_percent_of_the_mean_size": 7.1, "mean_absolute_difference_in_changes_between_members_as_percent_of_their_mean_size": 17.2}, "RPBE against r2SCAN": {"on_each_member's_sign": {"agree": 4, "disagree": 0}, "on_each_pair's_order": {"agree": 5, "disagree": 0, "too_close_to_tell": 1}, "mean_difference": -155.0, "mean_absolute_difference_as_percent_of_the_mean_size": 12.5, "mean_absolute_difference_in_changes_between_members_as_percent_of_their_mean_size": 18.3}, "LDA against r2SCAN": {"on_each_member's_sign": {"agree": 4, "disagree": 0}, "on_each_pair's_order": {"agree": 5, "disagree": 0, "too_close_to_tell": 1}, "mean_difference": 142.0, "mean_absolute_difference_as_percent_of_the_mean_size": 11.4, "mean_absolute_difference_in_changes_between_members_as_percent_of_their_mean_size": 28.6}}}, {"quantity": "the highest energy on the path that relaxes sideways, in mJ/m²", "methods_and_checks": ["r²SCAN relaxed a member in the DFT code, with plane waves and PAW, and any other functional is a single point on that structure, scaled to its own volume but for HSE06 and TASK. The energy of slip hasn't been checked against measurements."], "members": [{"member": "slip by [0 1 0] on (0 0 1)", "r2SCAN": 1280.0, "PBEsol": 1211.0, "RPBE": 1062.0, "LDA": 1270.0}, {"member": "slip by [0 1 0] on (1 0 1)", "r2SCAN": 972.0, "PBEsol": 1016.0, "RPBE": 815.0, "LDA": 1078.0}], "agreement": {"margin": 5.0, "all methods": {"on_each_member's_sign": {"agree": 2, "disagree": 0}, "on_each_pair's_order": {"agree": 1, "disagree": 0}}, "PBEsol against r2SCAN": {"on_each_member's_sign": {"agree": 2, "disagree": 0}, "on_each_pair's_order": {"agree": 1, "disagree": 0}, "mean_difference": -12.5, "mean_absolute_difference_as_percent_of_the_mean_size": 5.0, "mean_absolute_difference_in_changes_between_members_as_percent_of_their_mean_size": 36.7}, "RPBE against r2SCAN": {"on_each_member's_sign": {"agree": 2, "disagree": 0}, "on_each_pair's_order": {"agree": 1, "disagree": 0}, "mean_difference": -188.0, "mean_absolute_difference_as_percent_of_the_mean_size": 16.7, "mean_absolute_difference_in_changes_between_members_as_percent_of_their_mean_size": 19.8}, "LDA against r2SCAN": {"on_each_member's_sign": {"agree": 2, "disagree": 0}, "on_each_pair's_order": {"agree": 1, "disagree": 0}, "mean_difference": 48.0, "mean_absolute_difference_as_percent_of_the_mean_size": 5.2, "mean_absolute_difference_in_changes_between_members_as_percent_of_their_mean_size": 37.7}}}]}